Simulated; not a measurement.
{"series": "Single impacts of H at 25 eV on fluorinated monoclinic HfO₂(-111), with 18.3 F per nm², along the normal", "what_changes": "the aim", "about": "These values are gathered from the members' own records, and the series may have further members that aren't given here. A pair of members is compared in the methods that have both. The methods disagree on it if two put it in opposite orders, each by more than any stated margin, and it's otherwise too close to tell if one is within that margin. Signs are counted likewise. A percentage is null where the mean size is within the margin. Agreement between methods doesn't show that they're right.", "quantities": [{"quantity": "the greatest kinetic energy of any of the slab's atoms, in eV", "methods_and_checks": ["Each value is from one trajectory of a neutral atom into a slab at rest, by Born–Oppenheimer dynamics in VASP in the functional that is named. It hasn't been checked against measurements."], "members": [{"member": "a point 0.1 Å from the highest Hf atom", "r²SCAN": 1.51}, {"member": "point 1 of an evenly scattered sequence", "note": "Its own record lists a doubt.", "r²SCAN": 1.96}]}, {"quantity": "the potential energy at the step with the greatest force on the projectile, in eV", "methods_and_checks": ["Single points in VASP on structures from one r²SCAN trajectory for each member, counted from the slab at rest and the projectile far away. All the methods share those structures, and what an impact leaves is partly chance, so their agreement doesn't make a jump between members a trend. No such energy has been checked against a measurement."], "members": [{"member": "a point 0.1 Å from the highest Hf atom", "r²SCAN": 11.68, "r²SCAN+rVV10": 11.65, "PBEsol": 11.54, "RPBE": 11.94}, {"member": "point 1 of an evenly scattered sequence", "note": "Its own record lists a doubt.", "r²SCAN": 14.54, "r²SCAN+rVV10": 14.5, "PBEsol": 14.37, "RPBE": 14.8}], "agreement": {"margin": 0.2, "all methods": {"on_each_member's_sign": {"agree": 2, "disagree": 0}, "on_each_pair's_order": {"agree": 1, "disagree": 0}}, "r²SCAN+rVV10 against r²SCAN": {"on_each_member's_sign": {"agree": 2, "disagree": 0}, "on_each_pair's_order": {"agree": 1, "disagree": 0}, "mean_difference": -0.035, "mean_absolute_difference_as_percent_of_the_mean_size": 0.3, "mean_absolute_difference_in_changes_between_members_as_percent_of_their_mean_size": 0.3}, "PBEsol against r²SCAN": {"on_each_member's_sign": {"agree": 2, "disagree": 0}, "on_each_pair's_order": {"agree": 1, "disagree": 0}, "mean_difference": -0.155, "mean_absolute_difference_as_percent_of_the_mean_size": 1.2, "mean_absolute_difference_in_changes_between_members_as_percent_of_their_mean_size": 1.0}, "RPBE against r²SCAN": {"on_each_member's_sign": {"agree": 2, "disagree": 0}, "on_each_pair's_order": {"agree": 1, "disagree": 0}, "mean_difference": 0.26, "mean_absolute_difference_as_percent_of_the_mean_size": 2.0, "mean_absolute_difference_in_changes_between_members_as_percent_of_their_mean_size": 0.0}}}]}